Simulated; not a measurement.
{"formula": "Rb2Pt(OH)6", "space_group": "R-3", "property": "effective masses", "method": {"name": "r²SCAN without spin–orbit coupling or phonons, as the bare bands' conductivity masses, averaged over each edge's carriers at 300 K", "program": "The DFT code and BoltzTraP2 26.3.1"}, "notes": ["A carrier's mass is the harmonic mean over directions.", "The distance to the next band is the least at one k-point, among the states within 0.1 eV of the edge.", "Spin–orbit coupling on its heavy atoms can change the masses markedly.", "Coordinates of k are in the reciprocal axes of the conventional cell.", "The remaining notes are on the crystal's structure and ground state.", "In our tests on compounds of Rh, Ir, Pd, Pt or Au with oxygen or a halogen, the gap in r²SCAN was typically 30 to 50% narrower than HSE06's, which may itself be too wide."], "caution": "Some of these results are doubtful; see the notes after them.", "structure": {"cell": {"a": 6.64, "c": 12.974}, "sites": [["Rb", "6c", 0, 0, 0.29], ["Pt", "3a", 0, 0, 0], ["O", "18f", 0.0554, 0.4729, 0.7585], ["H", "18f", 0.0292, 0.5825, 0.7978]], "relaxed_in": "r²SCAN", "starting_structure": "a guess, made by putting other elements into another crystal's structure, and relaxing or resizing it with learned potentials"}, "values": {"electron_mass_mₑ": 1.2, "electron_masses_by_direction_mₑ": {"in the ab plane": 1.3, "along c": 0.96}, "electron_density_of_states_mass_mₑ": 2.3, "effective_density_of_conduction_states_at_300_K_per_cm3": 9e+19, "conduction_bottom_at": "zone-boundary point k = (0, 0.5, 1)", "distance_to_the_next_conduction_band_eV": 0.72, "hole_mass_mₑ": 9.7, "hole_masses_by_direction_mₑ": {"in the ab plane": 11, "along c": 8.1}, "hole_density_of_states_mass_mₑ": 20, "effective_density_of_valence_states_at_300_K_per_cm3": 2.3e+21, "valence_top_at": "zone-boundary point k = (0.5, 0, 0.5)", "distance_to_the_next_valence_band_eV": 0.19}, "ground_state": {"method": "r²SCAN", "program": "dft", "energy_above_hull_meV_per_atom": 0, "magnetic_order": "none"}, "notes_on_the_results": {"notes": ["The valence band comes within 0.02 eV of its top at the zone-boundary point k = (0, 0.5, 1) too."], "on_the_method": {"known_error": "We have no test on bands as narrow as its holes', whose masses depend strongly on the functional, and whose real carriers often hop as small polarons."}}, "run_times": {"this_property": ["r²SCAN single point with band energies (15 atoms, 4×4×4 k-mesh, bands at 60 k-points): 15 s on 4 vCPUs (Intel Xeon).", "r²SCAN single point with band energies, 4 runs (15 atoms, 4×4×4 k-mesh): from 7 s (bands at 195 k-points) to 20 s (bands at 320 k-points) on 16 vCPUs (Intel Xeon), summing to 55 s.", "BoltzTraP2, band interpolation and Boltzmann transport (15 atoms, 5 bands, 500 irreducible k-points): 9 s on 4 vCPUs (AMD EPYC).", "Together these used 16 vCPU-minutes."]}}